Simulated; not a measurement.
{"series": "Diffusion of H along grain boundaries of Co (fcc)", "what_changes": "the boundary", "about": "These values are gathered from the members' own records, and the series may have further members that aren't given here. A pair of members is compared in the methods that have both. The methods disagree on it if two put it in opposite orders, each by more than any stated margin, and it's otherwise too close to tell if one is within that margin. Signs are counted likewise. A percentage is null where the mean size is within the margin. Agreement between methods doesn't show that they're right.", "quantities": [{"quantity": "activation energy in the easiest direction, in eV", "methods_and_checks": ["Each activation energy counts from the lowest state in its own cell, so a boundary that binds the mover can have a higher one than the crystal and still carry more. H, B, C, N and O were made to travel only as interstitials. This sort missed its lab check, of activation energies in metals. Differences between guests in one metal were off by 0.41 eV, or 148% of their measured size. Differences between metals' self-diffusion were off by 0.50 eV, or 54% of their measured size. Most guests' measurements are of the triple product, which includes segregation, and were compared with the route's top over the guest in the perfect crystal. The median of three of our higher-energy boundaries stood for a polycrystal. Each was taken in its easiest direction, though a real polycrystal needs the harder ones too."], "members": [{"member": "Σ3 (111)[1-10] symmetric tilt boundary"}, {"member": "Σ11 (113)[1-10] symmetric tilt boundary"}, {"member": "Σ3 (112)[1-10] symmetric tilt boundary"}, {"member": "Σ9 (221)[1-10] symmetric tilt boundary"}, {"member": "Σ5 (310)[001] symmetric tilt boundary"}]}, {"quantity": "segregation energy of the lowest state, in eV (negative where it's bound)", "methods_and_checks": ["Each activation energy counts from the lowest state in its own cell, so a boundary that binds the mover can have a higher one than the crystal and still carry more. H, B, C, N and O were made to travel only as interstitials. This sort missed its lab check, of activation energies in metals. Differences between guests in one metal were off by 0.41 eV, or 148% of their measured size. Differences between metals' self-diffusion were off by 0.50 eV, or 54% of their measured size. Most guests' measurements are of the triple product, which includes segregation, and were compared with the route's top over the guest in the perfect crystal. The median of three of our higher-energy boundaries stood for a polycrystal. Each was taken in its easiest direction, though a real polycrystal needs the harder ones too."], "members": [{"member": "Σ3 (111)[1-10] symmetric tilt boundary"}, {"member": "Σ11 (113)[1-10] symmetric tilt boundary"}, {"member": "Σ3 (112)[1-10] symmetric tilt boundary"}, {"member": "Σ9 (221)[1-10] symmetric tilt boundary"}, {"member": "Σ5 (310)[001] symmetric tilt boundary"}]}, {"quantity": "activation energy in the easiest direction less the perfect crystal's, in eV", "methods_and_checks": ["Each activation energy counts from the lowest state in its own cell, so a boundary that binds the mover can have a higher one than the crystal and still carry more. H, B, C, N and O were made to travel only as interstitials. This sort missed its lab check, of activation energies in metals. Differences between guests in one metal were off by 0.41 eV, or 148% of their measured size. Differences between metals' self-diffusion were off by 0.50 eV, or 54% of their measured size. Most guests' measurements are of the triple product, which includes segregation, and were compared with the route's top over the guest in the perfect crystal. The median of three of our higher-energy boundaries stood for a polycrystal. Each was taken in its easiest direction, though a real polycrystal needs the harder ones too."], "members": [{"member": "Σ3 (111)[1-10] symmetric tilt boundary"}, {"member": "Σ11 (113)[1-10] symmetric tilt boundary"}, {"member": "Σ3 (112)[1-10] symmetric tilt boundary"}, {"member": "Σ9 (221)[1-10] symmetric tilt boundary"}, {"member": "Σ5 (310)[001] symmetric tilt boundary"}]}, {"quantity": "activation energy of that mover's dilute flux in the easiest direction less the perfect crystal's, in eV (with the segregation energy counted)", "methods_and_checks": ["Each activation energy counts from the lowest state in its own cell, so a boundary that binds the mover can have a higher one than the crystal and still carry more. H, B, C, N and O were made to travel only as interstitials. This sort missed its lab check, of activation energies in metals. Differences between guests in one metal were off by 0.41 eV, or 148% of their measured size. Differences between metals' self-diffusion were off by 0.50 eV, or 54% of their measured size. Most guests' measurements are of the triple product, which includes segregation, and were compared with the route's top over the guest in the perfect crystal. The median of three of our higher-energy boundaries stood for a polycrystal. Each was taken in its easiest direction, though a real polycrystal needs the harder ones too."], "members": [{"member": "Σ3 (111)[1-10] symmetric tilt boundary"}, {"member": "Σ11 (113)[1-10] symmetric tilt boundary"}, {"member": "Σ3 (112)[1-10] symmetric tilt boundary"}, {"member": "Σ9 (221)[1-10] symmetric tilt boundary"}, {"member": "Σ5 (310)[001] symmetric tilt boundary"}]}]}